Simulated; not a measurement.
{"formula": "CrAsS", "space_group": "P2_13", "property": "Bader charges", "method": {"name": "r²SCAN, with Bader's analysis of the density", "program": "our DFT code", "known_error": "In our tests on over 100 crystals, our DFT code's and VASP's mean charges of an element differed by 0.01 e in the median, and by about 0.3 e at most, in perchlorates, where our DFT code's match a calculation with all the electrons."}, "notes": ["A Bader charge is not an oxidation state: in a salt it's usually smaller, and in an alloy it also counts how the atoms share the space.", "Our own script averages the atoms' charges, and gives any maximum of the density on a bond between two like atoms of a non-metal or metalloid to those atoms.", "The remaining notes are on the crystal's structure and ground state.", "r²SCAN can choose the wrong magnetic order, or give one to a crystal that really has none."], "caution": "The crystal's structure or ground state is in some doubt; see the notes after the results.", "structure": {"cell": {"a": 5.951}, "sites": [["Cr", "4a", 0.2578, 0.2578, 0.2578], ["As", "4a", 0.6357, 0.6357, 0.6357], ["S", "4a", 0.8582, 0.8582, 0.8582]], "relaxed_in": "r²SCAN", "starting_structure": "a guess, made by putting other elements into a known structure and scaling its cell"}, "values": {"mean_charges_e": {"Cr": 1.18, "As": -0.3, "S": -0.88}, "mean_basin_volumes_Å3": {"Cr": 10.9, "As": 21.2, "S": 20.7}}, "ground_state": {"method": "r²SCAN", "program": "our DFT code", "energy_above_hull_meV_per_atom": 70, "magnetic_order": "ferromagnetic"}, "notes_on_the_results": {"notes": ["The remaining notes are on the crystal's structure and ground state.", "Without a U, the gap in r²SCAN of a compound with moments on an open d shell can be several times too narrow."]}, "run_times": {"this_property": ["Our DFT code, r²SCAN single point with Bader charges (12 atoms, 250 k-points, spin-polarised): 54 s on 4 vCPUs (AMD EPYC)."]}}